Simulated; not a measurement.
{"formula": "RbGd(SO4)2", "space_group": "P2/c", "property": "magnetic ordering temperature, exchange couplings and magnons", "method": {"name": "r²SCAN fit to collinear orders' energies, with a classical Monte Carlo", "program": "The DFT code and UppASD 6.0.2", "known_error": "Our tests had too few crystals with such spins to give its error."}, "notes": ["These values belong to the calculated collinear order, which may well not be the real one, and another order would have others.", "The couplings are from the energies of collinear orders, with the relaxed crystal held. 15 runs were made, in cells of up to 48 atoms. The k-meshes have 12 to 24 points.", "The model leaves out anisotropy, which can hold a collinear order against a small gain.", "The Curie–Weiss temperature is much rougher than an ordering temperature, and can have the wrong sign where couplings compete.", "A coupling's neighbours are the number of such pairs that an atom of its first site has, on average.", "With the same couplings, quantum spins S would have mean-field and Curie–Weiss temperatures (S + 1)/S times as large as these classical ones.", "The model leaves out the spins' dipolar energy, which matters where they order at a few kelvin.", "The remaining notes are on the crystal's structure and ground state.", "The gap in r²SCAN is typically 20 to 30% too narrow, by our tests.", "r²SCAN can choose the wrong magnetic order, or give one to a crystal that really has none."], "caution": "Some of these results are doubtful; see the notes after them.", "values": {"curie_temperature_K": null, "mean_field_temperature_K": null, "curie_weiss_temperature_K": -0.029, "model_keeps_the_order": false, "magnon_bandwidth_meV": null, "mean_spins_with_what_they_induce_μB": {"Gd": 7.0}, "chief_couplings": [{"pair": "Gd–Gd", "distance_Å": 4.05, "neighbours": 2, "J_meV": 0.01}, {"pair": "Gd–Gd", "distance_Å": 5.21, "neighbours": 2, "J_meV": -0.01}, {"pair": "Gd–Gd", "distance_Å": 5.62, "neighbours": 2, "J_meV": 0.0}, {"pair": "Gd–Gd", "distance_Å": 7.77, "neighbours": 2, "J_meV": 0.0}]}, "structure": {"cell": {"a": 8.833, "b": 5.205, "c": 7.768, "beta": 95.57}, "sites": [["Rb", "2e", 0, 0.1928, 0.25], ["Gd", "2f", 0.5, 0.1098, 0.25], ["S", "4g", 0.2806, 0.316, 0.8421], ["O", "4g", 0.1405, 0.3084, 0.9238], ["O", "4g", 0.2748, 0.1485, 0.6866], ["O", "4g", 0.3192, 0.4174, 0.2964], ["O", "4g", 0.4145, 0.2076, 0.9565]], "relaxed_in": "r²SCAN", "starting_structure": "a guess, made by putting other elements into another crystal's structure, and relaxing or resizing it with learned potentials"}, "ground_state": {"method": "r²SCAN", "program": "dft", "energy_above_hull_meV_per_atom": 0, "magnetic_order": "ferromagnetic", "kind_of_order_is_decided_in_this_method": false}, "notes_on_the_results": {"notes": ["They are fitted to E = −Σ J e·e over pairs of unit vectors, so a positive J favours parallel spins. There are 5 couplings, out to 8.8 Å, which take in those of longer bonds. Of the couplings, 1 is too small to tell from none, and taken as none. The fit has no separate term for one bond within that reach, at 7.44 Å, so its coupling is either missing or taken in by others. The fit misses the energies by 0.00 meV per spin, where those energies span 0.04 meV per spin.", "All of one atom's couplings add up to: Gd −0.01 meV.", "Cooled in UppASD, the model ends in a spiral or canted state, 0.03 meV per spin below this order. In that state the Gd–Gd pairs at 5.21 Å that are parallel in this order have a mean cosine of −1.00, and the Gd–Gd pairs at 5.62 Å that are parallel in this order have a mean cosine of −1.00.", "In a classical Monte Carlo (UppASD) the cooled state orders at 0.09 K, against 0.20 K in mean field. Since that state isn't the collinear order that was calculated, neither of its temperatures is given as a value. In one direction its order has next to no stiffness, since its layers or chains are hardly coupled or since couplings cancel, and a lone layer or chain of such spins never quite orders. So the Monte Carlo's figure is only an estimate: the temperature at which the order spreads across the finite sample that was simulated, or across one of its layers. Whether and where the real crystal orders would depend on its anisotropy and on quantum fluctuations, which are left out.", "The remaining notes are on the crystal's structure and ground state.", "The magnetic order is undecided, since the lowest states are too close to rank with confidence."]}, "run_times": {"this_property": ["r²SCAN single point, 13 runs (48 atoms, spin-polarised): from 12 s (12 k-points) to 34 s (16 k-points) on 16 vCPUs (Intel Xeon), summing to 4.8 min.", "r²SCAN single point, 2 runs (24 atoms, 24 k-points, spin-polarised): 34 to 55 s each on 4 vCPUs (Intel Xeon).", "UppASD, classical Heisenberg Monte Carlo temperature scan with the model's ground state (2 spins and 8 couplings per cell, supercells of some thousands of spins): 48 s on 16 vCPUs (AMD EPYC).", "Together these used 96 vCPU-minutes."]}}